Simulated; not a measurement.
{"formula": "Ir2AuSi4", "space_group": "R-3m", "property": "Bader charges", "method": {"name": "r²SCAN, with Bader's analysis of the density", "program": "our DFT code", "known_error": "In our tests on over 100 crystals, our DFT code's and VASP's mean charges of an element differed by 0.01 e in the median, and by about 0.3 e at most, in perchlorates, where our DFT code's match a calculation with all the electrons."}, "notes": ["Sites are numbered by element in the order of the structure's list, and are given only where an element's atoms differ by 0.05 e or more.", "A Bader charge is not an oxidation state: in a salt it's usually smaller, and in an alloy it also counts how the atoms share the space.", "Our own script averages the atoms' charges, and gives any maximum of the density on a bond between two like atoms of a non-metal or metalloid to those atoms.", "Electrons between the atoms, as in an electride, count as an atom's unless the density has a maximum there.", "The values leave out spin–orbit coupling."], "values": {"mean_charges_e": {"Ir": -2.04, "Au": -0.48, "Si": 1.14}, "charges_of_unlike_sites_e": {"Si1": 1.43, "Si2": 0.85}, "mean_basin_volumes_Å3": {"Ir": 22.5, "Au": 21.9, "Si": 11.4}}, "structure": {"cell": {"a": 3.856, "c": 26.177}, "sites": [["Ir", "6c", 0, 0, 0.1025], ["Au", "3a", 0, 0, 0], ["Si", "6c", 0, 0, 0.1948], ["Si", "6c", 0, 0, 0.3945]], "relaxed_in": "r²SCAN", "starting_structure": "a guess, made by putting other elements into a known structure and scaling its cell"}, "ground_state": {"method": "r²SCAN", "program": "our DFT code", "energy_above_hull_meV_per_atom": 130, "magnetic_order": "none"}, "run_times": {"this_property": ["Our DFT code, r²SCAN single point with Bader charges (7 atoms, 968 k-points): 14 s on 4 vCPUs (AMD EPYC)."]}}